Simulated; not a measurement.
{"formula": "GdAu2O4", "space_group": "C2/c", "property": "band gap", "method": {"name": "HSE06, without phonons or spin–orbit coupling, but for the values that name the coupling", "program": "dft", "known_error": "We have no test on such magnets, and in our tests on 44 magnetic insulators of 3d metals HSE06 missed the measured gap by 0.7 eV on average."}, "notes": ["Whether the gap is direct is judged in the zone of the magnetic cell, which is twice as large as the crystal's primitive cell and folds its bands.", "That is with the moments along c, and is only an estimate, since a magnet's band edges may be other states in the two methods.", "The remaining notes are on the crystal's structure and ground state.", "r²SCAN can choose the wrong magnetic order, or give one to a crystal that really has none."], "caution": "The crystal's structure or ground state is in some doubt; see the notes after the results.", "structure": {"cell": {"a": 8.38, "b": 10.083, "c": 5.971, "beta": 133.08}, "sites": [["Gd", "4e", 0, 0.3757, 0.25], ["Au", "4a", 0, 0, 0], ["Au", "4c", 0.25, 0.25, 0], ["O", "8f", 0.1725, 0.1823, 0.2322], ["O", "8f", 0.1836, 0.4269, 0.0804]], "relaxed_in": "r²SCAN", "starting_structure": "a guess, made by putting other elements into another crystal's structure, and relaxing or resizing it with learned potentials"}, "values": {"band_gap_eV": 1.88, "gap_type": "indirect", "least_direct_gap_eV": 1.98, "band_gap_with_spin_orbit_eV": 1.85}, "ground_state": {"method": "r²SCAN", "program": "dft", "energy_above_hull_meV_per_atom": 39, "band_gap_eV": 0.73, "band_gap_with_spin_orbit_eV": 0.7, "magnetic_order": "antiferromagnetic", "kind_of_order_is_decided_in_this_method": false}, "notes_on_the_results": {"notes": ["The gap with spin–orbit coupling is HSE06's, less the 0.03 eV that the coupling takes from the gap in r²SCAN on this structure.", "The remaining notes are on the crystal's structure and ground state.", "The magnetic order is undecided, since the lowest states are too close to rank with confidence.", "The gap depends on the order: in r²SCAN and on the same k-points, another state, with a net moment of 7.0 μB per formula unit, has a gap that is 0.11 eV narrower."]}, "run_times": {"this_property": ["HSE06 single point with band energies (28 atoms, 18 k-points, bands at 7 k-points, spin-polarised): 1.8 min on 16 vCPUs (Intel Xeon)."]}}